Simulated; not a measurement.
{"title": "Bi dissolved in Ta₂AlC", "series": ["Bi in conducting carbides, on a metal's site", "Bi in conducting carbides, on a non-metal's site", "Guests in Ta₂AlC, on the Al site", "Guests in Ta₂AlC, on the C site", "Guests in Ta₂AlC, on the Ta site"], "method": "Plane-wave PAW DFT in our DFT code, in a neutral periodic cell of the ideal crystal, of fixed size, at 0 K, with no zero-point energy or spin–orbit coupling. The learned potential PET-OMat-S 1.0 proposed starting structures, and gives none of the values. r²SCAN relaxed them with quicker settings: a 2×2×2 k-mesh, a smearing of 0.2 eV, coarser grids, larger cores for a host's late metals, and plane waves that fade out around 390 eV. r²SCAN's energies are single points at those structures, on a 6×6×5 mesh (interpolated from a coarser one) with that cutoff at 390 eV and a search for lower electronic and magnetic states, and are extrapolated from a smearing of 0.1 eV to none. PBEsol, RPBE and optB86b-vdW gave single points on the coarse mesh, with spin only where r²SCAN has moments and with those structures stretched to each one's own lattice, and take r²SCAN's correction for the mesh. Tantalum has 13 valence electrons.", "definitions": "A solution energy is that of putting one guest atom in the crystal, and is positive where that costs energy. The guest comes from rhombohedral Bi. A removed host atom joins its own pure element (body-centred cubic Ta; face-centred cubic Al; diamond), so energies for different sites aren't for one equilibrium. A relaxation volume is by how much the defect would swell the crystal at a fixed shape (which the bulk modulus also assumes), from the cell's pressure. The strain energy is roughly what that swelling would take off the solution energy, and hasn't been taken off.", "known_errors": "These solution energies haven't been checked against measurements. In tests, a final mesh 1.6 times as dense moved 9 solution energies by 0.03 eV on average (0.9% of their size, and 0.06 eV at most). Cells of twice the size moved 15 solution energies by 0.05 eV on average (1.4% of their size, and 0.19 eV at most). VASP in our DFT code's place moved 9 solution energies by 0.01 eV on average (0.3% of their size, and 0.03 eV at most).", "doubts": ["Some of these results are doubtful; see the notes after them."], "host": {"name": "Ta₂AlC", "structure": "layered MAX phase", "space_group": "P6_3/mmc (194)", "r²SCAN lattice constants, Å": [3.076, 3.076, 13.93], "r²SCAN bulk modulus, GPa": 205, "supercell": "128 sites, at least 12.3 Å from their images", "formation energy, eV per atom": {"r²SCAN": -0.62, "PBEsol": -0.58, "RPBE": -0.56, "optB86b-vdW": -0.57}}, "sites": {"on the Ta site": {"solution energy, eV": {"against pure Ta": {"r²SCAN": 5.24, "PBEsol": 5.11, "RPBE": 5.01, "optB86b-vdW": 5.02}}, "agreement": "r²SCAN, PBEsol, RPBE and optB86b-vdW put it from 5.01 to 5.24 eV, a spread of 4% of r²SCAN's value.", "in r²SCAN": {"guest's nearest atoms' distances, Å": {"Al": [2.72, 2.72, 2.72], "C": [2.99, 2.99, 3.0], "Ta": [3.23, 3.23, 3.24, 3.24, 3.25, 3.25, 3.29]}, "guest's moment, μB": 0.0, "relaxation volume, Å³": 11.3, "those distances in the perfect crystal, Å": {"C": [2.18, 2.18, 2.18]}, "guest's distance from the site, Å": 1.05, "largest move of a host atom, Å": 0.65, "strain energy of the fixed cell, eV": 0.04, "atoms around the guest (x y z from it, Å)": "Al 2.07 -1.21 1.27; Al -2.07 -1.21 1.27; Al 0.00 2.41 1.27; C -1.58 0.90 -2.38; C 1.58 0.90 -2.38; C 0.00 -1.83 -2.38; Ta -1.54 2.62 -1.10; Ta 1.54 2.62 -1.10; Ta -3.05 0.01 -1.10; Ta 3.05 0.01 -1.10; Ta -1.50 -2.67 -1.11; Ta 1.50 -2.67 -1.10; Ta 0.00 -0.02 3.29"}}, "on the Al site": {"solution energy, eV": {"against pure Al": {"r²SCAN": 2.22, "PBEsol": 1.76, "RPBE": 2.13, "optB86b-vdW": 1.93}}, "agreement": "r²SCAN, PBEsol, RPBE and optB86b-vdW put it from 1.76 to 2.22 eV, a spread of 21% of r²SCAN's value.", "in r²SCAN": {"guest's nearest atoms' distances, Å": {"Ta": [2.89, 2.89, 2.89, 2.89, 2.9, 2.9], "Al": [3.21, 3.21, 3.21, 3.21, 3.21, 3.21]}, "guest's moment, μB": 0.0, "relaxation volume, Å³": 7.8, "those distances in the perfect crystal, Å": {"Ta": [2.85, 2.85, 2.85, 2.85, 2.85, 2.85], "Al": [3.08, 3.08, 3.08, 3.08, 3.08, 3.08]}, "guest's distance from the site, Å": 0.0, "largest move of a host atom, Å": 0.14, "strain energy of the fixed cell, eV": 0.02, "atoms around the guest (x y z from it, Å)": "Ta -1.56 0.89 -2.25; Ta -1.57 0.89 2.25; Ta 1.57 0.89 2.25; Ta 1.57 0.89 -2.25; Ta 0.00 -1.82 -2.25; Ta 0.00 -1.82 2.25; Al -3.21 -0.01 0.00; Al 3.21 -0.01 0.00; Al 1.61 -2.77 0.00; Al -1.61 -2.78 0.00; Al -1.59 2.79 0.00; Al 1.60 2.79 0.00"}}, "on the C site": {"solution energy, eV": {"against pure C": {"r²SCAN": 11.34, "PBEsol": 10.76, "RPBE": 10.82, "optB86b-vdW": 10.69}}, "agreement": "r²SCAN, PBEsol, RPBE and optB86b-vdW put it from 10.69 to 11.34 eV, a spread of 6% of r²SCAN's value.", "in r²SCAN": {"guest's nearest atoms' distances, Å": {"Ta": [2.55, 2.55, 2.56, 2.56, 2.56, 2.56], "C": [3.08, 3.08, 3.08, 3.08, 3.08, 3.08]}, "guest's moment, μB": 0.0, "relaxation volume, Å³": 27.8, "those distances in the perfect crystal, Å": {"Ta": [2.18, 2.18, 2.18, 2.18, 2.18, 2.18]}, "guest's distance from the site, Å": 0.0, "largest move of a host atom, Å": 0.38, "strain energy of the fixed cell, eV": 0.27, "atoms around the guest (x y z from it, Å)": "Ta 0.00 -2.05 -1.51; Ta 0.00 2.06 1.51; Ta 1.78 -1.04 1.50; Ta -1.79 -1.04 1.50; Ta 1.78 1.04 -1.51; Ta -1.78 1.04 -1.50; C 3.08 0.00 0.00; C 1.54 -2.67 0.00; C -3.08 0.00 0.00; C -1.54 -2.67 0.00; C 1.54 2.67 0.00; C -1.54 2.67 0.00"}}}, "notes_on_the_results": {"doubts": ["In r²SCAN the guest and a vacancy on the Al sites still attract by 0.21 eV when 5.33 Å apart. If that comes from the cell's size, that site's solution, binding and activation energies are off by up to as much."]}, "run_times": ["r²SCAN relaxation of the perfect supercell, in our DFT code (128 atoms): 80 s on 16 vCPUs (AMD EPYC).", "r²SCAN single points at the full cutoff, on the fine mesh with a search for lower electronic states, and on the coarse mesh, in our DFT code (128 atoms): 468 s on 32 vCPUs (AMD EPYC).", "single points in PBEsol, RPBE, optB86b-vdW, in our DFT code (128 atoms): 204 s on 8 vCPUs (AMD EPYC).", "relaxations of a reference crystal or molecule in each functional, in our DFT code, 10 runs (1 to 8 atoms): 4 to 50 s each on 8 vCPUs (AMD EPYC, Intel Xeon, Intel Xeon 6975P-C).", "a search for single sites' forms with the learned potential PET-OMat-S 1.0, which only proposes structures, 3 runs (128 atoms): 67 to 104 s each on 4 vCPUs (AMD EPYC).", "r²SCAN relaxations of one site, in our DFT code, 3 runs (128 atoms): 106 to 121 s each on 8 vCPUs (AMD EPYC 9755).", "r²SCAN single points at the full cutoff, on the fine mesh with a search for lower electronic states, and on the coarse mesh, in our DFT code, 3 runs (128 atoms): 32 to 40 s each on one H100.", "single points in PBEsol, RPBE, optB86b-vdW, in our DFT code, 3 runs (128 atoms): 10 to 13 s each on one H100."]}